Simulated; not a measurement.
{"material": "amorphous Si₄₆Al₄₄Ti₁₀ oxynitride with 21% N", "family": "silicate, aluminate and oxynitride glasses", "design": {"Al": 44, "Mg": 0, "Sr": 0, "La": 0, "Y": 0, "Sc": 0, "Ta": 0, "Ti": 10, "nitrogen": 21}, "nominal_atomic_percent": {"Si": 17.62, "Al": 16.85, "Ti": 3.83, "O": 48.74, "N": 12.96}, "method": "One small cell of this glass, which a learned potential quenched from the melt. r²SCAN in the DFT code relaxed the atoms without spin, in a cell whose volume the potential had set, and HSE06 was run on the result. A gap lies between a cell's highest filled and lowest empty levels at Γ, so tail and defect states count. The formation energy is from the elements' crystals and O₂ and N₂ molecules, with no correction. The quench is many orders of magnitude faster than any real melt's, and the glass has no hydrogen or pores, so a deposited film may be denser or lighter. This composition may crystallise, unmix or lose nitrogen when it is really melted.", "check_against_measurements": "None of these values has been checked against measurements.", "atoms_in_the_cell": {"Al": 13, "N": 11, "O": 39, "Si": 14, "Ti": 4}, "shows_crystalline_order": false, "formation_energy_ev_per_atom": -2.558, "r2scan_gap_ev": 1.705, "hse06_gap_ev": 2.86, "relaxation": {"converged": true, "steps": 9, "energy_change_ev": -0.195, "largest_force_left_ev_per_angstrom": 0.037}, "structure_from_the_learned_potential": {"cubic_cell_side_angstrom": 10.067, "positions_angstrom": {"Al": [[2.504, 1.165, 6.813], [5.615, 4.177, 0.374], [7.036, 8.21, 2.358], [1.308, 9.924, 9.032], [4.207, 7.109, 0.225], [3.18, 0.53, 1.428], [5.194, 2.423, 7.672], [0.653, 6.83, 5.319], [4.216, 5.204, 7.63], [6.768, 8.498, 9.211], [9.861, 8.919, 3.057], [4.292, 9.494, 8.05], [1.287, 2.449, 1.068]], "N": [[6.644, 0.263, 8.713], [7.897, 7.51, 8.161], [3.068, 9.372, 2.759], [7.117, 1.479, 1.31], [9.825, 2.684, 2.09], [5.402, 2.22, 3.764], [2.391, 6.711, 0.39], [1.515, 5.257, 5.569], [4.441, 5.309, 9.528], [0.218, 6.781, 7.166], [0.262, 8.554, 9.493]], "O": [[8.026, 2.272, 4.18], [9.07, 4.656, 3.567], [0.24, 7.621, 2.022], [7.275, 6.612, 2.93], [0.725, 0.315, 3.202], [2.389, 5.109, 8.137], [3.155, 3.871, 3.966], [7.287, 8.475, 0.727], [8.117, 9.691, 6.398], [4.858, 7.463, 1.799], [2.561, 2.865, 6.336], [4.667, 0.478, 0.523], [9.86, 2.488, 9.722], [6.551, 7.366, 5.574], [7.356, 4.286, 0.581], [4.0, 1.223, 7.798], [6.937, 4.814, 4.896], [8.191, 9.402, 3.185], [4.973, 8.202, 9.13], [5.658, 2.646, 9.393], [1.789, 0.827, 0.37], [8.543, 1.957, 7.586], [4.228, 7.622, 4.39], [0.967, 1.26, 7.827], [4.995, 9.141, 6.505], [4.27, 6.617, 6.744], [0.627, 2.881, 4.653], [1.014, 8.321, 4.477], [6.386, 1.738, 6.497], [5.148, 3.931, 6.835], [4.799, 3.968, 1.863], [8.965, 6.797, 4.884], [9.896, 6.166, 9.805], [2.49, 0.326, 5.315], [2.043, 3.86, 0.372], [2.942, 2.115, 2.163], [2.566, 9.375, 8.004], [5.789, 9.375, 3.116], [0.118, 3.949, 7.577]], "Si": [[9.953, 2.466, 8.118], [4.408, 8.432, 3.018], [1.019, 5.248, 7.189], [2.683, 5.158, 9.823], [0.781, 7.306, 0.547], [4.083, 3.037, 2.936], [1.99, 3.7, 5.091], [1.95, 9.686, 4.016], [4.972, 7.699, 5.826], [9.445, 3.067, 3.664], [7.474, 0.781, 7.316], [9.536, 7.289, 8.633], [6.045, 1.132, 0.015], [7.98, 5.733, 4.023]], "Ti": [[6.919, 0.963, 3.099], [6.309, 3.116, 5.106], [8.081, 7.845, 6.356], [8.436, 2.883, 0.879]]}}, "structure_relaxed_by_dft": {"cubic_cell_side_angstrom": 10.067, "positions_angstrom": {"Al": [[2.502, 1.13, 6.819], [5.628, 4.189, 0.393], [7.025, 8.208, 2.327], [1.299, 9.918, 9.011], [4.214, 7.108, 0.248], [3.182, 0.537, 1.445], [5.196, 2.421, 7.677], [0.651, 6.838, 5.314], [4.206, 5.227, 7.64], [6.747, 8.517, 9.219], [9.864, 8.915, 3.071], [4.272, 9.482, 8.02], [1.273, 2.435, 1.044]], "N": [[6.649, 0.274, 8.715], [7.903, 7.516, 8.205], [3.062, 9.347, 2.749], [7.111, 1.48, 1.334], [9.801, 2.688, 2.073], [5.401, 2.228, 3.766], [2.401, 6.713, 0.428], [1.51, 5.26, 5.582], [4.448, 5.321, 9.54], [0.173, 6.782, 7.171], [0.285, 8.537, 9.512]], "O": [[8.029, 2.289, 4.179], [9.087, 4.671, 3.544], [0.232, 7.609, 2.044], [7.276, 6.615, 2.899], [0.723, 0.315, 3.187], [2.37, 5.145, 8.155], [3.177, 3.878, 3.999], [7.312, 8.521, 0.717], [8.079, 9.648, 6.388], [4.914, 7.504, 1.799], [2.528, 2.853, 6.359], [4.668, 0.495, 0.541], [9.832, 2.471, 9.693], [6.567, 7.274, 5.67], [7.364, 4.291, 0.658], [4.006, 1.218, 7.805], [6.931, 4.781, 4.808], [8.193, 9.391, 3.17], [4.947, 8.223, 9.142], [5.699, 2.652, 9.4], [1.804, 0.819, 0.362], [8.546, 1.937, 7.529], [4.296, 7.628, 4.388], [0.953, 1.251, 7.817], [5.028, 9.135, 6.502], [4.219, 6.651, 6.763], [0.646, 2.887, 4.617], [1.01, 8.342, 4.484], [6.368, 1.728, 6.488], [5.115, 3.935, 6.866], [4.763, 3.959, 1.848], [8.962, 6.794, 4.868], [9.917, 6.148, 9.821], [2.522, 0.352, 5.28], [2.034, 3.848, 0.357], [2.919, 2.104, 2.202], [2.539, 9.402, 7.93], [5.799, 9.413, 3.097], [0.109, 3.949, 7.568]], "Si": [[9.949, 2.453, 8.079], [4.428, 8.453, 3.019], [0.997, 5.262, 7.194], [2.68, 5.166, 9.846], [0.781, 7.295, 0.576], [4.066, 3.042, 2.939], [1.996, 3.702, 5.108], [1.948, 9.703, 4.005], [4.992, 7.683, 5.846], [9.449, 3.098, 3.654], [7.454, 0.765, 7.288], [9.537, 7.284, 8.669], [6.044, 1.132, 0.017], [7.981, 5.752, 4.001]], "Ti": [[6.957, 0.932, 3.088], [6.346, 3.101, 5.073], [8.104, 7.786, 6.4], [8.446, 2.885, 0.837]]}}, "run_times": ["a learned potential's quench at 7 K/ps in LAMMPS, 4 melts to a run, 4 runs (402 atoms): 4,048 to 4,157 s each on 4 vCPUs (AMD EPYC).", "a learned potential's quench of 6 small cells in LAMMPS (81 atoms): 260 s on 4 vCPUs (AMD EPYC).", "r²SCAN relaxation, 6 runs (81 atoms): 37 to 94 s each on 16 vCPUs (AMD EPYC, Intel Xeon).", "r²SCAN single point, 6 runs (81 atoms): 5 to 10 s each on 16 vCPUs (AMD EPYC).", "HSE06 single point, 6 runs (81 atoms): 13 to 24 s each on 16 vCPUs (AMD EPYC)."]}